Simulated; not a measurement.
{"material": "amorphous Ge₂₁Se₇₉", "family": "chalcogenide glasses", "design": {"Ge": 21, "As": 0, "Sb": 0, "Si": 0, "Ga": 0, "chalcogens": {"Se": 100}}, "nominal_atomic_percent": {"Ge": 21, "Se": 79.0}, "method": "One small cell of this glass, which a learned potential quenched from the melt. r²SCAN-D3 in the DFT code relaxed the atoms without spin, in a cell whose volume the potential had set, and HSE06 was run on the result. A gap lies between a cell's highest filled and lowest empty levels at Γ. The gap without tail states leaves about four orbitals per hundred atoms out of each band. The formation energy is from the elements' crystals, with no correction. The quench is many orders of magnitude faster than any real melt's, and the glass has no hydrogen or pores, so a deposited film may be denser or lighter. This composition may crystallise or unmix when it is really melted. In tests r²SCAN-D3 lowered the potential's resting cells by 20 to 75 meV/atom, so the potential's structures are approximate.", "check_against_measurements": "None of these values has been checked against measurements.", "atoms_in_the_cell": {"Ge": 17, "Se": 64}, "shows_crystalline_order": false, "formation_energy_ev_per_atom": -0.095, "r2scan_gap_ev": 1.012, "r2scan_gap_without_tail_states_ev": 1.695, "hse06_gap_ev": 1.465, "hse06_gap_without_tail_states_ev": 2.279, "relaxation": {"converged": true, "steps": 17, "energy_change_ev": -2.297, "largest_force_left_ev_per_angstrom": 0.051}, "structure_from_the_learned_potential": {"cubic_cell_side_angstrom": 13.831, "positions_angstrom": {"Ge": [[0.325, 8.156, 9.664], [9.114, 12.419, 10.421], [3.695, 3.285, 11.326], [13.747, 2.844, 5.233], [11.551, 12.788, 13.047], [7.097, 10.616, 9.216], [12.108, 7.611, 3.201], [13.584, 4.378, 1.984], [4.713, 2.754, 0.795], [8.71, 2.315, 5.325], [3.044, 5.912, 9.165], [6.54, 3.689, 3.669], [2.898, 4.03, 3.727], [6.022, 9.553, 6.124], [11.201, 0.467, 5.973], [10.392, 3.735, 8.762], [0.86, 9.034, 4.177]], "Se": [[6.95, 3.352, 1.36], [6.137, 0.251, 9.143], [9.379, 5.775, 13.055], [12.901, 9.7, 12.702], [13.678, 1.642, 13.411], [6.954, 10.989, 1.923], [11.401, 12.886, 10.686], [10.912, 3.14, 11.003], [1.586, 9.638, 11.058], [13.197, 6.275, 10.794], [11.516, 1.101, 0.234], [10.93, 8.067, 7.95], [8.854, 11.77, 8.143], [1.997, 3.885, 9.814], [5.611, 11.893, 3.608], [5.119, 11.954, 9.392], [5.382, 3.374, 8.2], [6.973, 11.669, 5.544], [9.576, 1.65, 7.533], [4.868, 5.586, 7.641], [3.353, 1.991, 2.598], [13.667, 11.824, 13.452], [9.939, 11.475, 0.371], [9.084, 8.231, 5.106], [13.025, 7.852, 5.377], [1.584, 5.703, 2.65], [5.897, 3.604, 10.479], [12.419, 9.61, 8.899], [0.822, 11.327, 4.83], [4.857, 5.325, 3.922], [6.642, 8.578, 8.201], [3.716, 4.505, 13.373], [6.861, 7.443, 1.135], [2.044, 3.64, 5.921], [10.292, 1.247, 3.93], [11.507, 5.416, 2.51], [8.668, 5.352, 8.55], [11.107, 11.902, 5.866], [13.652, 2.203, 2.967], [1.548, 7.24, 7.878], [3.923, 6.942, 11.128], [13.416, 6.853, 13.026], [3.782, 9.155, 10.288], [11.993, 4.394, 5.712], [3.655, 9.833, 6.086], [6.807, 7.956, 4.536], [13.597, 4.053, 13.441], [10.831, 9.338, 13.825], [3.09, 8.214, 4.463], [13.427, 0.919, 6.583], [3.194, 1.019, 11.861], [7.335, 6.88, 12.731], [4.981, 0.751, 13.341], [8.48, 4.589, 4.73], [8.906, 3.674, 12.115], [9.751, 7.095, 9.731], [12.499, 4.558, 8.022], [0.033, 8.678, 1.998], [12.513, 11.794, 3.968], [8.077, 10.483, 11.369], [5.541, 9.376, 0.932], [10.032, 8.8, 3.014], [6.483, 1.627, 4.868], [7.765, 0.505, 10.855]]}}, "structure_relaxed_by_dft": {"cubic_cell_side_angstrom": 13.831, "positions_angstrom": {"Ge": [[0.415, 8.004, 9.665], [9.19, 12.476, 10.318], [3.705, 2.879, 11.518], [13.557, 3.123, 5.366], [11.38, 12.887, 13.111], [7.424, 10.399, 9.049], [12.145, 8.101, 3.092], [13.45, 4.616, 2.077], [4.63, 2.61, 1.05], [8.559, 2.29, 5.479], [3.018, 5.539, 9.286], [6.413, 3.781, 3.943], [2.812, 4.146, 3.837], [6.239, 9.537, 5.776], [11.182, 0.429, 6.08], [10.263, 3.626, 9.034], [0.949, 9.468, 4.128]], "Se": [[6.824, 3.332, 1.646], [6.259, 13.745, 8.791], [9.285, 6.089, 13.137], [12.697, 10.324, 11.848], [13.596, 1.743, 13.769], [6.656, 10.974, 1.317], [11.333, 13.322, 10.715], [10.726, 3.063, 11.31], [1.775, 9.596, 10.818], [13.44, 6.218, 11.02], [11.46, 0.98, 0.636], [10.934, 7.82, 7.849], [9.072, 11.797, 8.042], [2.053, 3.449, 9.93], [5.714, 11.886, 3.27], [5.314, 11.615, 9.037], [5.534, 3.141, 8.5], [7.192, 11.617, 5.076], [9.471, 1.575, 7.635], [4.853, 5.277, 7.781], [3.332, 2.016, 2.94], [13.59, 11.962, 13.261], [9.708, 11.57, 0.035], [9.225, 8.431, 4.8], [13.05, 8.291, 5.283], [1.628, 5.773, 2.579], [5.889, 3.448, 10.795], [12.407, 9.309, 8.81], [1.052, 11.797, 4.656], [4.759, 5.451, 4.158], [7.097, 8.471, 7.738], [3.416, 4.125, 13.542], [5.989, 7.142, 0.629], [1.94, 3.717, 5.998], [10.065, 1.094, 4.103], [11.488, 5.859, 2.61], [8.568, 5.3, 8.778], [11.377, 11.867, 5.963], [13.39, 2.489, 3.121], [1.519, 6.817, 7.937], [3.821, 6.687, 11.219], [13.602, 7.16, 13.14], [3.885, 8.763, 10.151], [11.938, 4.736, 6.059], [3.89, 9.768, 6.136], [7.01, 7.918, 4.167], [13.254, 4.036, 13.595], [11.755, 8.649, 13.174], [3.066, 8.432, 4.348], [13.37, 1.115, 6.597], [3.386, 0.603, 12.139], [7.238, 6.947, 12.438], [5.173, 0.659, 13.646], [8.436, 4.579, 4.916], [9.002, 3.767, 12.679], [9.818, 6.944, 9.819], [12.391, 4.389, 8.34], [0.106, 9.139, 1.928], [12.648, 12.107, 4.006], [8.41, 10.423, 11.266], [5.183, 9.322, 0.501], [10.153, 9.378, 2.82], [6.268, 1.729, 5.166], [7.504, 0.312, 10.722]]}}, "run_times": ["a learned potential's quench at 0.5 K/ps in LAMMPS, 4 melts to a run, 4 runs (400 atoms): 3,843 to 6,762 s each on 4 vCPUs (AMD EPYC, Intel Xeon).", "a learned potential's quench of 6 small cells in LAMMPS (81 atoms): 235 s on 4 vCPUs (AMD EPYC).", "r²SCAN-D3 relaxation, 6 runs (81 atoms): 232 to 844 s each on 16 vCPUs (AMD EPYC, Intel Xeon).", "r²SCAN-D3 single point, 6 runs (81 atoms): 10 to 32 s each on 16 vCPUs (AMD EPYC, Intel Xeon).", "HSE06 single point, 6 runs (81 atoms): 27 to 112 s each on 16 vCPUs (AMD EPYC, Intel Xeon)."]}